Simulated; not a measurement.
{"series": "Local modes of N on a site of O paired with another defect, in bixbyite Sc₂O₃", "what_changes": "the partner, with the pair's charge", "about": "These values are gathered from the members' own records, and the series may have further members that aren't given here. A pair of members is compared in the methods that have both. The methods disagree on it if two put it in opposite orders, each by more than any stated margin, and it's otherwise too close to tell if one is within that margin. Signs are counted likewise. A percentage is null where the mean size is within the margin. Agreement between methods doesn't show that they're right.", "quantities": [{"quantity": "the harmonic wavenumber of the highest local vibrational mode of the defect's light atoms and their neighbours, in cm⁻¹", "methods_and_checks": ["Plane-wave PAW DFT in VASP, by finite displacements, in cells of 64 to 224 sites. Each method relaxes the defect itself, on one fixed lattice. A mode counts as local only outside the host's phonon bands, so a defect with none may still vibrate faster than one whose mode lies in a gap between them. Another method's value is for the mode that is highest in r²SCAN, though it may not be that method's own highest. It's r²SCAN's value times their ratio, which may be from a smaller cell or fewer k-points. A small v is a vacancy. For modes of heavier atoms, r²SCAN passed a check against 45 measured lines in semiconductors, with none in an oxide. It found no mode for one. Its harmonic values of the rest were 2.0% off on average and 9% at worst, and its changes between defects in one host were 8% off, with the right sign in 269 of the 270 that were over 3%. HSE06 was about 2% off, and PBEsol and RPBE 3 to 4% too low."], "members": [{"member": "N_O–v_O(+1)", "note": "In r²SCAN it lies 8% above the host's phonon bands. The light atom with the largest share is N (66%), which is nearest to Sc at 1.99 Å and Sc at 2.11 Å.", "r²SCAN": 757.0, "HSE06": 762.0, "PBEsol": 732.0, "RPBE": 752.0}, {"member": "N_O–v_O(-1)", "note": "In r²SCAN it lies 2% above the host's phonon bands, but so near them that the longest longitudinal optical waves, which the cell lacks, may reach it. The light atom with the largest share is N (55%), which is nearest to Sc at 2.05 Å and Sc at 2.06 Å.", "r²SCAN": 720.0, "HSE06": 725.0, "PBEsol": 694.0, "RPBE": 712.0}, {"member": "N_O–v_Sc(+1)", "note": "In r²SCAN it lies 50% above the host's phonon bands. The light atom with the largest share is N (55%), which is nearest to O at 1.37 Å and O at 1.38 Å.", "r²SCAN": 1057.0, "HSE06": 1121.0, "PBEsol": 1045.0, "RPBE": 1026.0}, {"member": "N_O–v_Sc(+2)", "note": "In r²SCAN it lies 89% above the host's phonon bands. The light atom with the largest share is N (51%), which is nearest to O at 1.26 Å and O at 1.27 Å.", "r²SCAN": 1331.0, "HSE06": 1423.0, "PBEsol": 1302.0, "RPBE": 1283.0}, {"member": "N_O–v_Sc(+4)", "note": "In r²SCAN it lies 113% above the host's phonon bands. The light atom with the largest share is N (71%), which is nearest to O at 1.23 Å and O at 1.25 Å.", "r²SCAN": 1499.0, "HSE06": 1593.0, "PBEsol": 1491.0, "RPBE": 1453.0}, {"member": "N_O–v_Sc(-3)", "note": "In r²SCAN it lies 3% above the host's phonon bands, but so near them that the longest longitudinal optical waves, which the cell lacks, may reach it. The light atom with the largest share is N (30%), which is nearest to Sc at 2.06 Å and Sc at 2.10 Å. The defect has another mode, which lies higher and above the bands, but has no value here.", "r²SCAN": 723.0, "HSE06": 727.0, "PBEsol": 696.0, "RPBE": 715.0}, {"member": "N_O–v_Sc(0)", "note": "In r²SCAN it lies 104% above the host's phonon bands. The light atom with the largest share is N (55%), which is nearest to O at 1.26 Å and Sc at 2.54 Å.", "r²SCAN": 1436.0, "HSE06": 1527.0, "PBEsol": 1456.0, "RPBE": 1425.0}, {"member": "N_O–N_O(+1)", "note": "In r²SCAN it lies 58% above the host's phonon bands. The light atom with the largest share is N (50%), which is nearest to N at 1.37 Å and Sc at 2.10 Å.", "r²SCAN": 1108.0, "HSE06": 1167.0, "PBEsol": 1133.0, "RPBE": 1103.0}, {"member": "N_O–N_O(+2)", "note": "In r²SCAN it lies 108% above the host's phonon bands. The light atom with the largest share is N (50%), which is nearest to N at 1.27 Å and Sc at 2.18 Å.", "r²SCAN": 1462.0, "HSE06": 1537.0, "PBEsol": 1455.0, "RPBE": 1435.0}, {"member": "N_O–N_O(+3)", "note": "In r²SCAN it lies 170% above the host's phonon bands. The light atom with the largest share is N (50%), which is nearest to N at 1.18 Å and Sc at 2.22 Å.", "r²SCAN": 1898.0, "HSE06": 2002.0, "PBEsol": 1851.0, "RPBE": 1834.0}, {"member": "F_O–N_O(-1)", "note": "In r²SCAN it lies 5% above the host's phonon bands, but so near them that the longest longitudinal optical waves, which the cell lacks, may reach it. The light atom with the largest share is N (59%), which is nearest to Sc at 2.02 Å and Sc at 2.08 Å.", "r²SCAN": 737.0, "HSE06": 741.0, "PBEsol": 710.0, "RPBE": 729.0}, {"member": "F_O–N_O(0)", "note": "In r²SCAN it lies 5% above the host's phonon bands, but so near them that the longest longitudinal optical waves, which the cell lacks, may reach it. The light atom with the largest share is N (57%), which is nearest to Sc at 2.03 Å and Sc at 2.08 Å.", "r²SCAN": 736.0, "HSE06": 741.0, "PBEsol": 710.0, "RPBE": 728.0}, {"member": "Mg_Sc–N_O(+1)", "note": "In r²SCAN it lies 40% above the host's phonon bands. The light atom with the largest share is N (55%), which is nearest to O at 1.41 Å and Mg at 2.21 Å.", "r²SCAN": 983.0, "HSE06": 1074.0, "PBEsol": 1001.0, "RPBE": 969.0}, {"member": "Mg_Sc–N_O(+2)", "note": "In r²SCAN it lies 100% above the host's phonon bands. The light atom with the largest share is N (54%), which is nearest to O at 1.27 Å and Mg at 2.24 Å.", "r²SCAN": 1403.0, "HSE06": 1511.0, "PBEsol": 1386.0, "RPBE": 1360.0}, {"member": "Mg_Sc–N_O(+3)", "note": "In r²SCAN it lies 61% above the host's phonon bands. The light atom with the largest share is N (60%), which is nearest to O at 1.34 Å and O at 1.39 Å.", "r²SCAN": 1133.0, "HSE06": 1208.0, "PBEsol": 1130.0, "RPBE": 1107.0}, {"member": "Mg_Sc–N_O(0)", "note": "In r²SCAN it lies 8% above the host's phonon bands. The light atom with the largest share is N (55%), which is nearest to O at 1.56 Å and Sc at 2.04 Å.", "r²SCAN": 760.0, "HSE06": 806.0, "PBEsol": 770.0, "RPBE": 754.0}, {"member": "Al_Sc–N_O(+4)", "note": "In r²SCAN it lies 79% above the host's phonon bands. The light atom with the largest share is N (60%), which is nearest to O at 1.33 Å and O at 1.33 Å.", "r²SCAN": 1258.0, "HSE06": 1330.0, "PBEsol": 1231.0, "RPBE": 1192.0}, {"member": "Al_Sc–N_O(0)", "note": "In r²SCAN no such mode was found."}, {"member": "N_O–Zr_Sc(-2)", "note": "In r²SCAN it lies 3% above the host's phonon bands, but so near them that the longest longitudinal optical waves, which the cell lacks, may reach it. The light atom with the largest share is N (30%), which is nearest to Sc at 2.07 Å and Zr at 2.09 Å.", "r²SCAN": 723.0, "HSE06": 731.0, "PBEsol": 695.0, "RPBE": 712.0}, {"member": "N_O–Zr_Sc(0)", "note": "In r²SCAN it lies 8% above the host's phonon bands. The light atom with the largest share is N (63%), which is nearest to Zr at 2.02 Å and Sc at 2.08 Å.", "r²SCAN": 756.0, "HSE06": 764.0, "PBEsol": 730.0, "RPBE": 747.0}], "agreement": {"margin": 10.0, "all methods": {"on_each_member's_sign": {"agree": 19, "disagree": 0}, "on_each_pair's_order": {"agree": 160, "disagree": 0, "too_close_to_tell": 11}}, "HSE06 against r²SCAN": {"on_each_member's_sign": {"agree": 19, "disagree": 0}, "on_each_pair's_order": {"agree": 161, "disagree": 0, "too_close_to_tell": 10}, "mean_difference": 53.2, "mean_absolute_difference_as_percent_of_the_mean_size": 4.9, "mean_absolute_difference_in_changes_between_members_as_percent_of_their_mean_size": 11.5}, "PBEsol against r²SCAN": {"on_each_member's_sign": {"agree": 19, "disagree": 0}, "on_each_pair's_order": {"agree": 162, "disagree": 0, "too_close_to_tell": 9}, "mean_difference": -13.8, "mean_absolute_difference_as_percent_of_the_mean_size": 2.0, "mean_absolute_difference_in_changes_between_members_as_percent_of_their_mean_size": 5.5}, "RPBE against r²SCAN": {"on_each_member's_sign": {"agree": 19, "disagree": 0}, "on_each_pair's_order": {"agree": 162, "disagree": 0, "too_close_to_tell": 9}, "mean_difference": -23.4, "mean_absolute_difference_as_percent_of_the_mean_size": 2.2, "mean_absolute_difference_in_changes_between_members_as_percent_of_their_mean_size": 5.6}}}]}